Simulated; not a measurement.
{"formula": "Tl(NO3)2", "space_group": "P1", "property": "effective masses", "method": {"name": "r²SCAN without spin–orbit coupling or phonons, as the bare bands' conductivity masses, averaged over each edge's carriers at 300 K", "program": "The DFT code and BoltzTraP2 26.3.1"}, "notes": ["A carrier's mass is the harmonic mean over directions.", "The distance to the next band is the least at one k-point, among the states within 0.1 eV of the edge.", "A density-of-states mass gives the effective density of states at 300 K, and can lie under the conductivity mass where a band isn't parabolic.", "Coordinates of k are in the reciprocal axes of the conventional cell.", "The remaining notes are on the crystal's structure and ground state.", "The gap in r²SCAN is typically 20 to 30% too narrow, by our tests."], "caution": "Some of these results are doubtful; see the notes after them.", "values": {"electron_mass_mₑ": 3.1, "electron_masses_by_direction_mₑ": {"at 8° from a": 2.2, "at 16° from [01−1]": 3.5, "at 14° from [1−1−1]": 4.8}, "electron_density_of_states_mass_mₑ": 2.7, "effective_density_of_conduction_states_at_300_K_per_cm3": 1.1e+20, "conduction_bottom_at": "zone-boundary point k = (0, 0, 0.5)", "distance_to_the_next_conduction_band_eV": 1.24, "hole_mass_mₑ": 8.3, "hole_masses_by_direction_mₑ": {"at 23° from a": 4.4, "at 10° from [1−11]": 9.5, "at 11° from [1−1−1]": 37}, "hole_density_of_states_mass_mₑ": 8.6, "effective_density_of_valence_states_at_300_K_per_cm3": 6.3e+20, "valence_top_at": "zone-boundary point k = (0.5, 0, 0.5)", "distance_to_the_next_valence_band_eV": 0.08}, "structure": {"cell": {"a": 5.044, "b": 7.698, "c": 7.822, "alpha": 82.26, "beta": 68.27, "gamma": 68.85}, "sites": [["Tl", "1a", 0, 0, 0], ["Tl", "1a", 0.5113, 0.4704, 0.4539], ["N", "1a", 0.4126, 0.6595, 0.8512], ["N", "1a", 0.3638, 0.2555, 0.1022], ["N", "1a", 1.0375, 0.1703, 0.6477], ["N", "1a", 0.8549, 0.8223, 0.3395], ["O", "1a", 0.2129, 0.1447, 0.7421], ["O", "1a", -0.0172, 0.9412, 0.318], ["O", "1a", 0.1863, 0.7429, 0.7988], ["O", "1a", 0.1394, 0.3939, 0.1358], ["O", "1a", 0.4405, 0.7412, 0.9713], ["O", "1a", 0.3791, 0.1022, 0.0553], ["O", "1a", 0.5936, 0.5084, 0.7886], ["O", "1a", 0.609, 0.2635, 0.1153], ["O", "1a", 0.8177, 1.116, 0.7134], ["O", "1a", 0.772, 0.8037, 0.2084], ["O", "1a", 0.8125, 0.7253, 0.4778], ["O", "1a", 1.0985, 0.2496, 0.4979]], "relaxed_in": "r²SCAN", "starting_structure": "a guess, made by putting other elements into another crystal's structure, and relaxing or resizing it with learned potentials"}, "ground_state": {"method": "r²SCAN", "program": "dft", "energy_above_hull_meV_per_atom": 0, "magnetic_order": "none"}, "notes_on_the_results": {"notes": ["The remaining notes are on the crystal's structure and ground state.", "The crystal's relaxation moved far from the starting structure."], "on_the_method": {"known_error": "We have no test on bands as narrow as its electrons' and holes', whose masses depend strongly on the functional, and whose real carriers often hop as small polarons."}}, "run_times": {"this_property": ["r²SCAN single point with band energies, 4 runs (18 atoms, 45 k-points): from 22 s (bands at 303 k-points) to 52 s (bands at 320 k-points) on 16 vCPUs (Intel Xeon), summing to 2.4 min.", "BoltzTraP2, band interpolation and Boltzmann transport (18 atoms, 5 bands, 377 irreducible k-points): 5 s on 4 vCPUs (AMD EPYC).", "Together these used 39 vCPU-minutes."]}}